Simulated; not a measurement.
{"material": "Fd-3m ScNi₂(110) on Ia-3 In₂O₃(110)", "family": "metals on semiconductors and insulators", "design": {"substrate": "In2O3", "film": "ScNi2", "fit": 1}, "method": "One abrupt interface between two stoichiometric slabs in vacuum, at 0 K, with the film strained to the substrate. Indices are on the axes of each space group's standard setting. Each crystal was relaxed beforehand in r²SCAN+rVV10 in VASP. The learned potential PET-MAD ranked its faces and endings, and with D3 chose the arrangement, and but for magnetic metals and some other magnets set the film's thinning and inner displacements and each slab's far face, which DFT holds as they are. r²SCAN+rVV10 in our DFT code (PAW, 480 eV, dipole correction) relaxed up to 6 Å on each side of the interface, and the same atoms of each slab alone, for up to three pairs of endings. The values are those of the pair with the highest work of separation less the cost of its two cuts, which is the potential's less what the bare slabs gain in DFT. Band edges are those of the unstrained bulk crystals in HSE06, plus any spin–orbit shift from r²SCAN in VASP, lined up by the atoms' potentials in each slab's middle, and followed to the interface along any field there.", "check_against_measurements": {"summary": "The barriers were compared with published measurements on 249 pairs, whatever face was measured and with a pair's two barriers related by its measured gap, and were 0.45 eV off for electrons and 0.53 for holes (root mean square), with the largest misses on wide gaps. Their differences between two substrates under one metal beat predicting none, though for electrons only narrowly without the gaps of over 5 eV, but those between two metals on one substrate didn't: they were 0.44 eV off against 0.38, though 70% of those measured at 0.2 eV or more had the right sign. The works were compared with those of 62 pairs, mostly from liquid drops on ceramics or glass and then raised by 28% (the median by which the solid metals' calculated surface energies exceed their liquids' measured surface tensions), and were 0.76 J/m² too high on average, most of all on nitrides, SiC and diamond, and their differences were worse than predicting none (1.04 against 0.54 J/m²). The dipole is unchecked. Where two metals' barriers were calculated to differ by 0.65 eV or more, the measured difference was typically a third of that, so a ranking of metals is the calculation's, and may not hold in real contacts. The 25 electron barriers that were calculated at 0.6 eV or less, with 1.5 eV or more for holes, were 0.5 eV too low on average. About a fifth of the library was added after this comparison: most of its magnets, ordered alloys and semimetals, every crystal of over 24 atoms, and those with Pr, Nd or a noble gas. Eleven electron barriers with those metals, seven of them Cr's, were then 0.77 eV off, or 0.43 without Cr on BN, which was 2.2 eV too low. Three more were stopped unfinished.", "properties": {"electron barrier": {"bar": "missed, with an error in a change of substrate of 0.63 eV, against a bar of 0.40 and 1.31 for predicting no change", "least_change_taken_as_resolved": "0.65 eV"}, "hole barrier": {"bar": "missed, with an error in a change of substrate of 0.80 eV, against a bar of 0.40 and 1.71 for predicting no change", "least_change_taken_as_resolved": "0.8 eV"}}, "failed": {"a barrier's change between two metals on one substrate": "an error of 0.44 eV, against a bar of 0.40 and 0.38 for predicting no change", "work of separation": "an error in a change of 1.04 J/m², against a bar of 0.45 and 0.54 for predicting no change"}}, "known_limit": "Against measurements of liquid metals on crystals with a gap, this method's works of separation did worse than predicting no change. They are those of ideal, clean faces, and can be many times the measured ones, above all on diamond, SiC and nitrides.", "warnings": ["Only those faces of In₂O₃ that have small cells were tried, so it may have one of lower energy.", "Nothing tests how far the two crystals would react in time, or whether this interface could be grown. Other faces, endings or oxygen contents can give very different values."], "caution": "Some of these results are doubtful; see the notes after them.", "substrate": {"formula": "In2O3", "space_group": "Ia-3", "lattice_lengths_A": [10.15, 10.15, 10.15], "face": "(110)", "cells_in_the_ending": 1, "outer_planes_before_relaxing": "In₃O₃, InO₃ at 0.4 Å, InO₃ at 1.8 Å, In₃O₂ at 2.1 Å", "on_the_relaxed_bare_face": "each element's outermost atom lies at a depth of 0.0 Å for O and 0.2 Å for In", "hse06_gap_eV": 2.6, "r2scan_rvv10_gap_without_spin_orbit_coupling_eV": 1.61, "spin_orbit_coupling_included": true, "bare_ionisation_energy_eV": 7.11, "bare_electron_affinity_eV": 4.51}, "film": {"formula": "ScNi2", "space_group": "Fd-3m", "lattice_lengths_A": [6.838, 6.838, 6.838], "face": "(110)", "cells_in_the_ending": 1, "outer_planes_before_relaxing": "Sc₂Ni₂, Ni₂ at 1.2 Å, Sc₂Ni₂ at 2.4 Å", "on_the_relaxed_bare_face": "each element's outermost atom lies at a depth of 0.0 Å for Sc and 0.2 Å for Ni", "note": "The lattice lengths are the unstrained crystal's, and the bare levels the strained film's.", "bare_work_function_eV": 3.7}, "fit": "2 cells of ScNi₂(110) on 1 of In₂O₃(110), with [1-12] along [1-1-1], in 72.9 Å² and 180 atoms; the film is strained by +5.0% and +5.0% in the plane and −3.3% along its normal", "values": {"electron_barrier_eV": -0.36, "hole_barrier_eV": 2.96, "work_of_separation_J_per_m2": 3.37, "shortest_distance_across_A": 1.97, "interface_dipole_eV": -0.46}, "standard_errors": {"work_of_separation_J_per_m2": 0.03, "electron_barrier_eV": 0.36, "hole_barrier_eV": 0.36, "interface_dipole_eV": 0.38, "shortest_distance_across_A": 0.04}, "definitions": {"electron_barrier_eV": "The substrate's conduction edge less the Fermi level.", "hole_barrier_eV": "The Fermi level less the substrate's valence edge.", "work_of_separation_J_per_m2": "The energy to part the interface into two relaxed slabs, with the film still strained.", "shortest_distance_across_A": "The shortest distance between an atom of the substrate and one of the film.", "interface_dipole_eV": "How far joining raises the film's levels against the substrate's, from where a common vacuum level puts them.", "standard_errors": "Rough allowances for tied endings, a field in a slab, charge in r²SCAN's bands or a semimetal's gap on the k-mesh. They aren't statistical, and leave out the method's own error."}, "search": ["the learned potential PET-MAD, with D3's dispersion, relaxed 64 placings of 6 pairs of endings, and has a work of separation of 3.44 J/m² for this one", "In₂O₃ ends, before relaxing and in one cell of its face, in In₃O₃, InO₃ at 0.4 Å, InO₃ at 1.8 Å, In₃O₂ at 2.1 Å", "ScNi₂ ends, before relaxing and in one cell of its face, in Sc₂Ni₂, Ni₂ at 1.2 Å, Sc₂Ni₂ at 2.4 Å"], "other_endings": ["in the same DFT with ScNi₂ ending in Ni, Sc₂Ni₂ at 1.2 Å, Ni₂ at 2.4 Å (the cut goes through a plane of Ni₂, and leaves it partly filled, with Ni), which ranks 0.08 J/m² behind: electron barrier −0.24 eV, hole barrier 2.84 eV, dipole −0.20 eV and work of separation 3.30 J/m², with a bare work function of 4.07 eV for ScNi₂ and Ni–O nearest across (its joined cell's furthest atom, of O, moved 2.84 Å; less sure, for charge in r²SCAN's own bands, a negative barrier, a rearranged joined cell and the start of a reaction or of mixing)", "in the same DFT with In₂O₃ ending in InO₃, In₃O₂ at 0.4 Å, O at 0.6 Å, In₃O₃ at 2.0 Å and ScNi₂ ending in Ni, Sc₂Ni₂ at 1.2 Å, Ni₂ at 2.4 Å (the cut goes through a plane of Ni₂, and leaves it partly filled, with Ni), which ranks 0.13 J/m² behind: electron barrier −0.35 eV, hole barrier 2.95 eV, dipole −0.12 eV and work of separation 3.25 J/m², with a bare ionisation energy of 7.15 eV for In₂O₃, a bare work function of 4.07 eV for ScNi₂ and Sc–O nearest across (its joined cell's furthest atom, of O, moved 1.74 Å; less sure, for charge in r²SCAN's own bands, a negative barrier, a rearranged joined cell and the start of a reaction or of mixing)", "another pair of endings ties with the first, in this ranking or in the potential's alone, so its values could have come first"], "bonding": "shortest distance across 1.97 Å (Sc–O, the film's atom first); contacts within 1.17 times their covalent radii and 0.7 Å of both atoms' shortest: Sc–O 11.0 per nm² at 1.97–2.14 Å, Ni–O 1.4 per nm² at 2.05 Å, Ni–In 13.7 per nm² at 2.47–2.88 Å", "structure": {"cell_A": [[8.79, 0.0, 0.0], [-2.93, 8.288, 0.0], [0.0, 0.0, 46.08]], "symbols": "O O In O In In O In O O In O O O In In O O O In O O In O In In O In O O In O O O In In O O O In O O In O In In O In O O In O O O In In O O O In O O In O In In O In O O In O O O In In O O O In O O In O In In O In O O In O O O In In O O O In O O In O In In O In O O In O O O In In O O O In Ni Ni Sc Sc Ni Ni Ni Ni Sc Sc Ni Ni Ni Ni Sc Sc Ni Ni Ni Ni Sc Sc Ni Ni Ni Ni Sc Sc Ni Ni Ni Ni Sc Sc Ni Ni Ni Ni Sc Sc Ni Ni Ni Ni Sc Sc Ni Ni Ni Ni Sc Sc Ni Ni Ni Ni Sc Sc Ni Ni", "substrate_atoms": 120, "positions_from_the_learned_potential_A": [[5.24, 4.04, 6.96], [7.97, 2.08, 7.02], [1.26, 2.32, 7.26], [2.67, 6.65, 7.19], [1.46, 8.29, 7.37], [-1.46, 4.17, 7.38], [3.27, 1.74, 7.19], [4.65, 6.02, 7.55], [-2.01, 6.25, 7.49], [0.71, 4.32, 7.47], [4.57, 2.97, 8.7], [0.42, 7.23, 8.89], [0.98, 1.2, 8.98], [5.42, 0.96, 8.95], [7.53, 1.32, 9.04], [1.67, 5.47, 8.96], [4.9, 7.5, 9.18], [6.7, 3.36, 9.27], [3.73, 4.88, 9.19], [-1.68, 7.34, 9.28], [0.86, 4.14, 10.48], [3.62, 2.29, 10.54], [4.19, 0.14, 10.62], [6.53, 5.86, 10.79], [1.47, 2.06, 10.88], [4.38, 6.21, 10.85], [2.23, 6.55, 10.88], [-1.25, 4.0, 11.09], [8.11, 1.84, 11.11], [-0.83, 8.26, 11.17], [1.66, 5.04, 12.39], [5.01, 7.53, 12.46], [5.01, 0.75, 12.47], [3.89, 4.94, 12.53], [4.2, 2.83, 12.63], [-1.66, 6.97, 12.63], [6.29, 3.24, 12.73], [1.97, 2.9, 12.79], [-0.43, 5.16, 12.79], [7.13, 1.17, 12.87], [-0.69, 8.17, 14.1], [1.97, 6.18, 14.16], [4.2, 6.35, 14.18], [-0.43, 2.22, 14.36], [-1.47, 4.14, 14.42], [4.4, 0.0, 14.42], [6.29, 6.06, 14.49], [1.66, 1.93, 14.66], [3.89, 2.11, 14.68], [6.55, 0.11, 14.74], [-1.27, 7.11, 15.98], [6.29, 3.13, 16.05], [3.89, 5.39, 16.06], [-0.43, 5.05, 16.12], [1.66, 5.46, 16.22], [7.52, 1.31, 16.22], [1.97, 3.35, 16.32], [0.85, 7.53, 16.38], [0.85, 0.76, 16.38], [4.2, 3.25, 16.46], [3.78, 8.29, 17.69], [-2.24, 6.44, 17.75], [7.13, 4.28, 17.77], [3.62, 1.74, 17.95], [4.4, 6.22, 18.01], [1.47, 2.07, 18.01], [-0.69, 2.41, 18.07], [1.66, 8.15, 18.25], [2.24, 5.99, 18.27], [5.01, 4.15, 18.33], [7.52, 0.9, 19.56], [2.08, 3.39, 19.64], [-0.85, 4.9, 19.64], [0.96, 0.79, 19.7], [-1.66, 6.97, 19.8], [4.2, 2.83, 19.8], [0.43, 7.38, 19.9], [4.9, 7.04, 19.96], [5.43, 1.02, 19.97], [1.27, 5.32, 20.05], [5.17, 4.03, 21.28], [7.83, 2.04, 21.34], [1.27, 2.21, 21.36], [2.5, 6.37, 21.54], [4.4, 0.0, 21.6], [-1.47, 4.14, 21.6], [3.36, 1.92, 21.66], [4.59, 6.08, 21.84], [-1.97, 6.25, 21.86], [0.69, 4.26, 21.92], [4.58, 2.98, 23.15], [0.46, 7.24, 23.24], [0.95, 1.2, 23.24], [5.44, 0.95, 23.23], [7.52, 1.33, 23.36], [1.67, 5.41, 23.43], [4.92, 7.5, 23.54], [6.69, 3.42, 23.54], [3.81, 4.9, 23.61], [-1.63, 7.39, 23.62], [0.87, 4.07, 24.81], [3.59, 2.26, 25.0], [4.24, 0.17, 24.81], [6.57, 5.98, 25.24], [1.45, 2.07, 25.12], [4.43, 6.21, 25.15], [2.35, 6.63, 25.27], [-1.19, 4.11, 25.29], [8.06, 1.89, 25.42], [-0.77, 8.25, 25.54], [2.26, 6.98, 27.38], [4.62, 6.81, 27.28], [5.41, 0.74, 26.55], [3.16, 4.55, 27.26], [4.03, 2.34, 27.14], [-1.39, 6.85, 27.08], [5.84, 3.67, 26.82], [1.64, 2.22, 27.3], [-0.34, 4.79, 27.19], [7.19, 1.87, 27.29], [2.49, 6.55, 39.12], [3.66, 2.61, 39.12], [1.65, 0.92, 38.21], [1.58, 4.08, 38.21], [4.54, 0.43, 37.98], [0.15, 6.64, 37.98], [3.8, 2.52, 36.91], [2.36, 6.64, 36.91], [5.98, 0.97, 35.77], [0.19, 8.17, 35.77], [0.15, 0.43, 35.78], [1.61, 2.5, 35.78], [2.36, 6.64, 34.59], [3.8, 2.51, 34.59], [1.56, 1.02, 33.47], [1.64, 4.05, 33.45], [4.54, 0.44, 33.49], [0.16, 6.62, 33.47], [3.78, 2.51, 32.27], [2.37, 6.66, 32.29], [6.0, 1.01, 31.27], [0.21, 8.14, 31.26], [0.19, 0.41, 31.21], [1.57, 2.53, 31.14], [2.42, 6.68, 29.98], [3.68, 2.6, 29.94], [1.69, 1.08, 28.92], [1.36, 4.11, 27.96], [4.51, 0.53, 29.18], [0.21, 6.78, 29.08], [-0.44, 2.4, 39.12], [-2.2, 6.75, 39.12], [4.58, 5.06, 38.21], [4.51, 8.23, 38.21], [-1.32, 4.58, 37.98], [6.01, 2.5, 37.98], [-2.06, 6.66, 36.91], [-0.57, 2.49, 36.91], [0.12, 5.12, 35.77], [6.05, 4.03, 35.77], [3.08, 4.58, 35.78], [4.54, 6.65, 35.78], [-0.57, 2.5, 34.59], [-2.06, 6.66, 34.59], [4.47, 5.1, 33.5], [4.62, 8.14, 33.48], [-1.3, 4.57, 33.46], [6.0, 2.53, 33.47], [-1.99, 6.61, 32.26], [-0.62, 2.51, 32.24], [0.21, 4.95, 31.03], [5.96, 4.2, 31.16], [3.05, 4.59, 31.16], [4.56, 6.59, 31.21], [-0.58, 2.29, 29.84], [-2.01, 6.71, 29.88], [4.88, 4.88, 28.17], [4.68, 7.86, 29.04], [-1.21, 4.54, 29.04], [5.92, 2.55, 29.31]], "relaxed_positions_A": [[5.24, 4.04, 6.96], [7.97, 2.08, 7.02], [1.26, 2.32, 7.26], [2.67, 6.65, 7.19], [1.46, 8.29, 7.37], [-1.46, 4.17, 7.38], [3.27, 1.74, 7.19], [4.65, 6.02, 7.55], [-2.01, 6.25, 7.49], [0.71, 4.32, 7.47], [4.57, 2.97, 8.7], [0.42, 7.23, 8.89], [0.98, 1.2, 8.98], [5.42, 0.96, 8.95], [7.53, 1.32, 9.04], [1.67, 5.47, 8.96], [4.9, 7.5, 9.18], [6.7, 3.36, 9.27], [3.73, 4.88, 9.19], [-1.68, 7.34, 9.28], [0.86, 4.14, 10.48], [3.62, 2.29, 10.54], [4.19, 0.14, 10.62], [6.53, 5.86, 10.79], [1.47, 2.06, 10.88], [4.38, 6.21, 10.85], [2.23, 6.55, 10.88], [-1.25, 4.0, 11.09], [8.11, 1.84, 11.11], [-0.83, 8.26, 11.17], [1.66, 5.04, 12.39], [5.01, 7.53, 12.46], [5.01, 0.75, 12.47], [3.89, 4.94, 12.53], [4.2, 2.83, 12.63], [-1.66, 6.97, 12.63], [6.29, 3.24, 12.73], [1.97, 2.9, 12.79], [-0.43, 5.16, 12.79], [7.13, 1.17, 12.87], [-0.69, 8.17, 14.1], [1.97, 6.18, 14.16], [4.2, 6.35, 14.18], [-0.43, 2.22, 14.36], [-1.47, 4.14, 14.42], [4.4, 0.0, 14.42], [6.29, 6.06, 14.49], [1.66, 1.93, 14.66], [3.89, 2.11, 14.68], [6.55, 0.11, 14.74], [-1.27, 7.11, 15.98], [6.29, 3.13, 16.05], [3.89, 5.39, 16.06], [-0.43, 5.05, 16.12], [1.66, 5.46, 16.22], [7.52, 1.31, 16.22], [1.97, 3.35, 16.32], [0.85, 7.53, 16.38], [0.85, 0.76, 16.38], [4.2, 3.25, 16.46], [3.78, 8.29, 17.69], [-2.24, 6.44, 17.75], [7.13, 4.28, 17.77], [3.62, 1.74, 17.95], [4.4, 6.22, 18.01], [1.47, 2.07, 18.01], [-0.69, 2.41, 18.07], [1.66, 8.15, 18.25], [2.24, 5.99, 18.27], [5.01, 4.15, 18.33], [7.52, 0.9, 19.56], [2.08, 3.39, 19.64], [-0.85, 4.9, 19.64], [0.96, 0.79, 19.7], [-1.66, 6.97, 19.8], [4.2, 2.83, 19.8], [0.43, 7.38, 19.9], [4.9, 7.04, 19.96], [5.43, 1.02, 19.97], [1.27, 5.32, 20.05], [5.17, 4.03, 21.28], [7.83, 2.04, 21.34], [1.27, 2.21, 21.36], [2.5, 6.37, 21.54], [4.4, 0.0, 21.6], [-1.47, 4.14, 21.6], [3.36, 1.92, 21.66], [4.59, 6.08, 21.84], [-1.97, 6.25, 21.86], [0.69, 4.26, 21.92], [4.58, 2.98, 23.17], [0.45, 7.24, 23.22], [0.95, 1.21, 23.22], [5.44, 0.96, 23.22], [7.52, 1.32, 23.38], [1.67, 5.41, 23.44], [4.91, 7.49, 23.53], [6.69, 3.42, 23.53], [3.81, 4.9, 23.59], [-1.64, 7.4, 23.63], [0.83, 4.07, 24.78], [3.58, 2.27, 24.99], [4.23, 0.17, 24.81], [6.56, 5.99, 25.25], [1.44, 2.08, 25.14], [4.42, 6.2, 25.16], [2.34, 6.61, 25.26], [-1.23, 4.09, 25.32], [8.06, 1.88, 25.41], [-0.78, 8.26, 25.52], [2.26, 6.98, 27.39], [4.6, 6.8, 27.3], [5.42, 0.72, 26.52], [3.16, 4.54, 27.26], [4.05, 2.32, 27.15], [-1.38, 6.87, 27.08], [5.83, 3.67, 26.79], [1.61, 2.24, 27.31], [-0.37, 4.76, 27.19], [7.21, 1.82, 27.28], [2.51, 6.53, 39.14], [3.67, 2.59, 39.14], [1.67, 0.91, 38.23], [1.59, 4.07, 38.23], [4.56, 0.42, 38.0], [0.17, 6.63, 38.0], [3.81, 2.51, 36.93], [2.38, 6.62, 36.93], [5.99, 0.96, 35.8], [0.21, 8.16, 35.8], [0.17, 0.42, 35.8], [1.63, 2.49, 35.8], [2.37, 6.63, 34.62], [3.82, 2.5, 34.62], [1.57, 1.02, 33.5], [1.66, 4.05, 33.48], [4.56, 0.43, 33.51], [0.18, 6.6, 33.48], [3.78, 2.52, 32.29], [2.4, 6.65, 32.3], [6.0, 1.03, 31.31], [0.22, 8.13, 31.3], [0.22, 0.41, 31.23], [1.61, 2.53, 31.14], [2.39, 6.69, 30.0], [3.73, 2.6, 29.96], [1.72, 1.1, 28.93], [1.35, 4.13, 28.0], [4.51, 0.52, 29.19], [0.22, 6.78, 29.06], [-0.42, 2.39, 39.14], [-2.19, 6.74, 39.14], [4.6, 5.05, 38.23], [4.52, 8.21, 38.23], [-1.3, 4.56, 38.0], [6.03, 2.49, 38.0], [-2.05, 6.65, 36.93], [-0.55, 2.48, 36.93], [0.13, 5.11, 35.8], [6.07, 4.02, 35.8], [3.1, 4.56, 35.8], [4.56, 6.63, 35.8], [-0.56, 2.49, 34.62], [-2.04, 6.64, 34.62], [4.48, 5.08, 33.52], [4.65, 8.11, 33.5], [-1.28, 4.56, 33.46], [6.02, 2.53, 33.49], [-1.99, 6.61, 32.27], [-0.58, 2.5, 32.26], [0.22, 4.95, 31.06], [5.99, 4.21, 31.15], [3.06, 4.59, 31.15], [4.57, 6.57, 31.21], [-0.57, 2.29, 29.88], [-1.97, 6.7, 29.88], [4.88, 4.87, 28.16], [4.7, 7.86, 29.08], [-1.21, 4.54, 29.06], [5.95, 2.5, 29.3]], "largest_force_eV_per_A": 0.014}, "notes_on_the_results": {"warnings": ["The Fermi level has reached r²SCAN's own conduction band, whose carriers hold it back, so the barriers are less sure. The edges are read just behind the relaxed atoms.", "A negative barrier's size isn't reliable, since the edges were corrected after the charge had settled, and the k-mesh misses the band's extremum. It means that there is little or no barrier, and that the other is about the gap.", "The joined cell has rearranged, moving an atom of In in In₂O₃ by 2.1 Å, and another search could end elsewhere."]}, "run_times": ["structure search with the learned potential PET-MAD and D3 (180 atoms): 999 s on 16 vCPUs (AMD EPYC).", "r²SCAN+rVV10 potentials and edges of a bulk crystal in our DFT code (40 atoms): 42 s on 16 vCPUs (Intel Xeon).", "HSE06 band edges of a bulk crystal in our DFT code (40 atoms): 15 s on 60 vCPUs (AMD EPYC).", "r²SCAN+rVV10 relaxation of a slab in our DFT code, 7 runs (60 to 180 atoms): 36 to 423 s each on 16 vCPUs (AMD EPYC, Intel Xeon).", "r²SCAN+rVV10 single point of a slab in our DFT code, 3 runs (180 atoms): 209 to 314 s each on 60 vCPUs (AMD EPYC, Intel Xeon).", "r²SCAN+rVV10 single point of a slab in our DFT code, 4 runs (60 to 120 atoms): 49 to 142 s each on 16 vCPUs (AMD EPYC)."]}